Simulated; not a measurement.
{"series": "Core-level shifts of the host's atoms around a guest on a site of C next to a vacancy of Si in 4H-SiC", "what_changes": "the guest and the charge, and with them at times the shape or the kind of site", "about": "These values are gathered from the members' own records, and the series may have further members that aren't given here. A pair of members is compared in the methods that have both. The methods disagree on it if two put it in opposite orders, each by more than any stated margin, and it's otherwise too close to tell if one is within that margin. Signs are counted likewise. A percentage is null where the mean size is within the margin. Agreement between methods doesn't show that they're right.", "quantities": [{"quantity": "the Si 2p shift of the defect's own Si, or else of the one whose bonds it changes most, or if our count of bonds finds none, of the one within 5.5 Å that has the largest initial-state shift, against its own site in the perfect crystal (or, if it's on none, the mean of the sites), in eV", "methods_and_checks": ["Each is a ΔSCF shift in VASP, with a whole core hole, on r²SCAN's structure in a cell of 160 sites, and is positive for a higher binding energy. A small v is a vacancy. This method missed its lab check: r²SCAN's shifts of hosts' atoms were a mean 56% off those measured for the same bonds at surfaces, at interfaces and in films, mostly too large at charged defects and too small at neutral ones, and its shifts of guests were 89% off. That of Si–H in silicon had the wrong sign, and no metal's line was checked. In our tests on a few gas molecules, the frozen core of this PAW file for Si made Si 2p shifts about 10% larger than all-electron ΔSCF's in PySCF with bonds to F or Cl, and about 20% with bonds to O."], "members": [{"member": "B_C–v_Si(-3)", "note": "The Si is on or near a site of its own, 1.9 Å from the nearest part of the defect, and has 3 C at 1.87 to 1.91 Å and 1 B at 1.95 Å. The empty site of Si is of kind 1 of 2, which has 4 C at 1.88 to 1.89 Å in the perfect crystal. The site of C that holds B is of kind 1 of 2, which has 4 Si at 1.88 to 1.90 Å in the perfect crystal.", "r²SCAN": -1.69, "HSE06": -1.65, "PBEsol": -1.64}, {"member": "F_C–v_Si(-1)", "note": "The Si is on or near a site of its own, 1.9 Å from the nearest part of the defect, and has 3 C at 1.83 to 1.84 Å and 1 F at 1.91 Å. The empty site of Si is of kind 1 of 2, which has 4 C at 1.88 to 1.89 Å in the perfect crystal. The site of C that holds F is of kind 1 of 2, which has 4 Si at 1.88 to 1.90 Å in the perfect crystal. Another Si's initial-state shift in r²SCAN is the other way, -0.99 eV against this one's +0.99. With the hole the lowest empty level lies only 0.12 eV in r²SCAN above the highest filled one, at this k-point. So some charge may have fallen towards that hole, or another final state may lie close by, and this shift is less sure.", "r²SCAN": 0.91, "HSE06": 1.07}, {"member": "F_C–v_Si(-3)", "note": "The Si is on or near a site of its own, 1.6 Å from the nearest part of the defect, and has 1 F at 1.62 Å and 3 C at 1.83 to 1.88 Å. The empty site of Si is of kind 1 of 2, which has 4 C at 1.88 to 1.89 Å in the perfect crystal. The site of C that holds F is of kind 1 of 2, which has 4 Si at 1.88 to 1.90 Å in the perfect crystal.", "r²SCAN": -0.22, "HSE06": -0.21, "PBEsol": -0.29}, {"member": "N_C–v_Si(-3)", "note": "The Si is on or near a site of its own, 1.8 Å from the nearest part of the defect, and has 1 N at 1.76 Å and 3 C at 1.88 to 1.90 Å. The empty site of Si is of kind 1 of 2, which has 4 C at 1.88 to 1.89 Å in the perfect crystal. The site of C that holds N is of kind 1 of 2, which has 4 Si at 1.88 to 1.90 Å in the perfect crystal.", "r²SCAN": -0.66, "HSE06": -0.67, "PBEsol": -0.68}, {"member": "O_C–v_Si(-2)", "note": "The Si is on or near a site of its own, 1.8 Å from the nearest part of the defect, and has 1 O at 1.83 Å and 3 C at 1.85 to 1.87 Å. The empty site of Si is of kind 1 of 2, which has 4 C at 1.88 to 1.89 Å in the perfect crystal. The site of C that holds O is of kind 1 of 2, which has 4 Si at 1.88 to 1.90 Å in the perfect crystal. Another Si's initial-state shift in r²SCAN is the other way, -1.25 eV against this one's +0.42.", "r²SCAN": 0.51, "HSE06": 0.54, "PBEsol": 0.42}, {"member": "P_C–v_Si(-3)", "note": "The Si is on or near a site of its own, 2.2 Å from the nearest part of the defect, and has 3 C at 1.88 to 1.91 Å and 1 P at 2.18 Å. The empty site of Si is of kind 1 of 2, which has 4 C at 1.88 to 1.89 Å in the perfect crystal. The site of C that holds P is of kind 2 of 2, which has 4 Si at 1.89 Å in the perfect crystal.", "r²SCAN": -1.39, "HSE06": -1.37, "PBEsol": -1.34}, {"member": "S_C–v_Si(-2)", "note": "The Si is on or near a site of its own, 2.2 Å from the nearest part of the defect, and has 3 C at 1.84 to 1.87 Å and 1 S at 2.19 Å. The empty site of Si is of kind 1 of 2, which has 4 C at 1.88 to 1.89 Å in the perfect crystal. The site of C that holds S is of kind 1 of 2, which has 4 Si at 1.88 to 1.90 Å in the perfect crystal.", "r²SCAN": -0.36, "HSE06": -0.31, "PBEsol": -0.39}], "agreement": {"margin": 0.1, "all methods": {"on_each_member's_sign": {"agree": 7, "disagree": 0}, "on_each_pair's_order": {"agree": 20, "disagree": 0, "too_close_to_tell": 1}}, "HSE06 against r²SCAN": {"on_each_member's_sign": {"agree": 7, "disagree": 0}, "on_each_pair's_order": {"agree": 20, "disagree": 0, "too_close_to_tell": 1}, "mean_difference": 0.0429, "mean_absolute_difference_as_percent_of_the_mean_size": 5.6, "mean_absolute_difference_in_changes_between_members_as_percent_of_their_mean_size": 5.1}, "PBEsol against r²SCAN": {"on_each_member's_sign": {"agree": 6, "disagree": 0}, "on_each_pair's_order": {"agree": 14, "disagree": 0, "too_close_to_tell": 1}, "mean_difference": -0.0183, "mean_absolute_difference_as_percent_of_the_mean_size": 6.4, "mean_absolute_difference_in_changes_between_members_as_percent_of_their_mean_size": 7.2}}}, {"quantity": "the C 1s shift of any C that is bonded to H, or else of the defect's own C, or else of the one whose bonds it changes most, or if our count of bonds finds none, of the one within 5.5 Å that has the largest initial-state shift, against its own site in the perfect crystal (or, if it's on none, the mean of the sites), in eV", "methods_and_checks": ["Each is a ΔSCF shift in VASP, with a whole core hole, on r²SCAN's structure in a cell of 160 sites, and is positive for a higher binding energy. A small v is a vacancy. This method missed its lab check: r²SCAN's shifts of hosts' atoms were a mean 56% off those measured for the same bonds at surfaces, at interfaces and in films, mostly too large at charged defects and too small at neutral ones, and its shifts of guests were 89% off. That of Si–H in silicon had the wrong sign, and no metal's line was checked."], "members": [{"member": "B_C–v_Si(-3)", "note": "The C is on or near a site of its own, 2.0 Å from the nearest part of the defect, and has 3 Si at 1.78 to 1.80 Å. The empty site of Si is of kind 1 of 2, which has 4 C at 1.88 to 1.89 Å in the perfect crystal. The site of C that holds B is of kind 1 of 2, which has 4 Si at 1.88 to 1.90 Å in the perfect crystal.", "r²SCAN": -2.88, "HSE06": -2.91, "PBEsol": -2.73}, {"member": "Cl_C–v_Si(-1)", "note": "The C is on or near a site of its own, 2.1 Å from the nearest part of the defect, and has 3 Si at 1.78 to 1.79 Å. The empty site of Si is of kind 1 of 2, which has 4 C at 1.88 to 1.89 Å in the perfect crystal. The site of C that holds Cl is of kind 1 of 2, which has 4 Si at 1.88 to 1.90 Å in the perfect crystal.", "r²SCAN": -2.27, "HSE06": -2.31, "PBEsol": -2.12}, {"member": "F_C–v_Si(-1)", "note": "The C is on or near a site of its own, 2.0 Å from the nearest part of the defect, and has 3 Si at 1.77 to 1.79 Å. The empty site of Si is of kind 1 of 2, which has 4 C at 1.88 to 1.89 Å in the perfect crystal. The site of C that holds F is of kind 1 of 2, which has 4 Si at 1.88 to 1.90 Å in the perfect crystal.", "r²SCAN": -2.35, "HSE06": -2.4, "PBEsol": -2.21}, {"member": "F_C–v_Si(-3)", "note": "The C is on or near a site of its own, 2.1 Å from the nearest part of the defect, and has 3 Si at 1.77 Å. The empty site of Si is of kind 1 of 2, which has 4 C at 1.88 to 1.89 Å in the perfect crystal. The site of C that holds F is of kind 1 of 2, which has 4 Si at 1.88 to 1.90 Å in the perfect crystal.", "r²SCAN": -3.1, "HSE06": -3.15, "PBEsol": -2.93}, {"member": "N_C–v_Si(-3)", "note": "The C is on or near a site of its own, 2.1 Å from the nearest part of the defect, and has 3 Si at 1.77 to 1.78 Å. The empty site of Si is of kind 1 of 2, which has 4 C at 1.88 to 1.89 Å in the perfect crystal. The site of C that holds N is of kind 1 of 2, which has 4 Si at 1.88 to 1.90 Å in the perfect crystal.", "r²SCAN": -3.02, "HSE06": -3.07, "PBEsol": -2.87}, {"member": "O_C–v_Si(-2)", "note": "The C is on or near a site of its own, 2.1 Å from the nearest part of the defect, and has 3 Si at 1.77 to 1.78 Å. The empty site of Si is of kind 1 of 2, which has 4 C at 1.88 to 1.89 Å in the perfect crystal. The site of C that holds O is of kind 1 of 2, which has 4 Si at 1.88 to 1.90 Å in the perfect crystal.", "r²SCAN": -2.67, "HSE06": -2.72, "PBEsol": -2.52}, {"member": "P_C–v_Si(-3)", "note": "The C is on or near a site of its own, 2.1 Å from the nearest part of the defect, and has 3 Si at 1.78 Å. The empty site of Si is of kind 1 of 2, which has 4 C at 1.88 to 1.89 Å in the perfect crystal. The site of C that holds P is of kind 2 of 2, which has 4 Si at 1.89 Å in the perfect crystal.", "r²SCAN": -2.96, "HSE06": -3.0, "PBEsol": -2.79}, {"member": "S_C–v_Si(-2)", "note": "The C is on or near a site of its own, 2.1 Å from the nearest part of the defect, and has 3 Si at 1.78 Å. The empty site of Si is of kind 1 of 2, which has 4 C at 1.88 to 1.89 Å in the perfect crystal. The site of C that holds S is of kind 1 of 2, which has 4 Si at 1.88 to 1.90 Å in the perfect crystal.", "r²SCAN": -2.62, "HSE06": -2.66, "PBEsol": -2.46}], "agreement": {"margin": 0.1, "all methods": {"on_each_member's_sign": {"agree": 8, "disagree": 0}, "on_each_pair's_order": {"agree": 23, "disagree": 0, "too_close_to_tell": 5}}, "HSE06 against r²SCAN": {"on_each_member's_sign": {"agree": 8, "disagree": 0}, "on_each_pair's_order": {"agree": 23, "disagree": 0, "too_close_to_tell": 5}, "mean_difference": -0.0438, "mean_absolute_difference_as_percent_of_the_mean_size": 1.6, "mean_absolute_difference_in_changes_between_members_as_percent_of_their_mean_size": 2.2}, "PBEsol against r²SCAN": {"on_each_member's_sign": {"agree": 8, "disagree": 0}, "on_each_pair's_order": {"agree": 23, "disagree": 0, "too_close_to_tell": 5}, "mean_difference": 0.155, "mean_absolute_difference_as_percent_of_the_mean_size": 5.7, "mean_absolute_difference_in_changes_between_members_as_percent_of_their_mean_size": 3.3}}}]}